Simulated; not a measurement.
{"material": "amorphous Al₅₀Si₅₀ oxynitride with 20% N", "family": "silicate, aluminate and oxynitride glasses", "design": {"Al": 50, "Mg": 0, "Sr": 0, "La": 0, "Y": 0, "Sc": 0, "Ta": 0, "Ti": 0, "nitrogen": 20}, "nominal_atomic_percent": {"Al": 19.3, "Si": 19.3, "O": 49.12, "N": 12.28}, "method": "One small cell of this glass, which a learned potential quenched from the melt. r²SCAN in the DFT code relaxed the atoms without spin, in a cell whose volume the potential had set, and HSE06 was run on the result. A gap lies between a cell's highest filled and lowest empty levels at Γ, so tail and defect states count. The formation energy is from the elements' crystals and O₂ and N₂ molecules, with no correction. The quench is many orders of magnitude faster than any real melt's, and the glass has no hydrogen or pores, so a deposited film may be denser or lighter. This composition may crystallise, unmix or lose nitrogen when it is really melted.", "check_against_measurements": "None of these values has been checked against measurements.", "atoms_in_the_cell": {"Al": 16, "N": 10, "O": 41, "Si": 16}, "shows_crystalline_order": false, "formation_energy_ev_per_atom": -2.583, "r2scan_gap_ev": 3.69, "hse06_gap_ev": 4.646, "relaxation": {"converged": true, "steps": 7, "energy_change_ev": -0.089, "largest_force_left_ev_per_angstrom": 0.017}, "structure_from_the_learned_potential": {"cubic_cell_side_angstrom": 10.104, "positions_angstrom": {"Al": [[9.795, 9.285, 7.388], [8.194, 1.273, 5.593], [7.418, 9.132, 8.776], [5.873, 8.684, 1.648], [0.515, 4.281, 3.181], [5.545, 4.967, 7.977], [8.475, 3.475, 1.892], [2.313, 0.379, 9.104], [2.869, 6.452, 2.79], [2.622, 7.759, 0.376], [6.505, 7.401, 5.916], [5.181, 9.643, 4.552], [8.121, 4.311, 5.022], [0.547, 7.462, 2.285], [5.524, 2.656, 1.714], [5.179, 7.714, 8.814]], "N": [[7.82, 0.519, 9.803], [2.244, 8.178, 2.426], [8.419, 0.424, 7.29], [4.67, 9.586, 2.713], [2.546, 6.876, 6.215], [0.915, 6.702, 7.951], [9.149, 2.907, 5.699], [9.261, 7.773, 3.428], [3.411, 7.708, 8.789], [1.46, 9.399, 7.867]], "O": [[9.298, 5.536, 9.474], [3.802, 5.837, 4.083], [6.445, 8.11, 7.58], [6.958, 8.7, 4.614], [2.077, 0.929, 2.403], [7.817, 6.216, 5.348], [8.847, 0.385, 4.23], [8.808, 4.447, 3.32], [9.416, 8.22, 6.069], [4.489, 3.714, 8.459], [9.694, 0.572, 1.634], [0.203, 3.042, 1.824], [4.244, 2.663, 5.871], [1.369, 3.416, 4.35], [1.702, 1.742, 6.318], [5.258, 4.344, 1.481], [6.346, 1.118, 5.101], [6.326, 1.899, 8.1], [7.406, 2.025, 1.959], [8.82, 2.882, 8.76], [0.199, 5.862, 5.266], [6.493, 3.758, 4.994], [0.724, 7.424, 0.434], [2.985, 9.578, 0.457], [6.039, 8.73, 9.968], [4.942, 2.375, 3.298], [1.409, 1.563, 10.016], [5.939, 6.942, 1.82], [3.531, 6.284, 1.119], [8.969, 8.203, 8.802], [3.816, 0.144, 5.543], [5.189, 5.943, 6.527], [1.199, 5.793, 2.63], [7.673, 4.18, 0.559], [7.503, 9.445, 2.15], [5.476, 6.048, 9.454], [7.26, 4.79, 7.972], [4.887, 7.938, 5.262], [3.656, 1.242, 8.078], [4.922, 1.856, 0.275], [1.309, 4.22, 6.82]], "Si": [[0.899, 1.541, 1.427], [8.241, 9.129, 3.674], [1.245, 5.797, 6.565], [4.021, 6.574, 5.489], [9.965, 6.951, 9.197], [3.052, 9.693, 2.184], [3.295, 1.418, 6.342], [4.888, 2.213, 8.819], [7.916, 1.548, 8.479], [9.236, 7.066, 4.994], [0.761, 3.011, 5.797], [5.154, 5.827, 0.986], [2.204, 7.863, 7.654], [8.11, 0.658, 1.294], [8.232, 4.362, 9.164], [5.487, 2.534, 4.787]]}}, "structure_relaxed_by_dft": {"cubic_cell_side_angstrom": 10.104, "positions_angstrom": {"Al": [[9.785, 9.291, 7.392], [8.181, 1.265, 5.597], [7.406, 9.13, 8.781], [5.871, 8.678, 1.644], [0.542, 4.271, 3.175], [5.546, 4.969, 7.988], [8.484, 3.474, 1.895], [2.321, 0.373, 9.095], [2.89, 6.471, 2.804], [2.62, 7.757, 0.38], [6.498, 7.397, 5.906], [5.153, 9.649, 4.545], [8.134, 4.301, 5.032], [0.545, 7.454, 2.295], [5.492, 2.656, 1.699], [5.167, 7.716, 8.791]], "N": [[7.813, 0.521, 9.817], [2.23, 8.181, 2.436], [8.389, 0.415, 7.295], [4.658, 9.571, 2.707], [2.55, 6.879, 6.228], [0.888, 6.727, 7.933], [9.149, 2.89, 5.715], [9.259, 7.763, 3.445], [3.4, 7.72, 8.795], [1.446, 9.402, 7.875]], "O": [[9.285, 5.535, 9.46], [3.807, 5.829, 4.099], [6.441, 8.12, 7.567], [6.949, 8.69, 4.601], [2.084, 0.938, 2.399], [7.828, 6.209, 5.366], [8.854, 0.365, 4.246], [8.84, 4.434, 3.325], [9.378, 8.232, 6.071], [4.493, 3.721, 8.474], [9.7, 0.577, 1.631], [0.214, 3.033, 1.823], [4.259, 2.66, 5.857], [1.386, 3.427, 4.359], [1.708, 1.748, 6.301], [5.252, 4.35, 1.475], [6.337, 1.121, 5.089], [6.346, 1.935, 8.109], [7.419, 2.033, 1.976], [8.834, 2.871, 8.759], [0.211, 5.87, 5.265], [6.508, 3.752, 4.946], [0.716, 7.419, 0.433], [2.975, 9.567, 0.461], [6.01, 8.739, 9.955], [4.915, 2.371, 3.286], [1.399, 1.549, 10.001], [5.986, 6.942, 1.822], [3.571, 6.332, 1.139], [8.961, 8.209, 8.814], [3.787, 0.145, 5.536], [5.198, 5.951, 6.53], [1.223, 5.787, 2.626], [7.679, 4.157, 0.554], [7.508, 9.452, 2.161], [5.491, 6.064, 9.453], [7.255, 4.755, 7.969], [4.875, 7.94, 5.262], [3.666, 1.248, 8.065], [4.923, 1.844, 0.265], [1.291, 4.216, 6.834]], "Si": [[0.909, 1.535, 1.418], [8.242, 9.119, 3.687], [1.247, 5.795, 6.574], [4.018, 6.578, 5.499], [9.949, 6.949, 9.192], [3.041, 9.696, 2.17], [3.3, 1.431, 6.332], [4.897, 2.219, 8.808], [7.921, 1.546, 8.489], [9.241, 7.062, 5.014], [0.764, 3.015, 5.798], [5.178, 5.836, 0.98], [2.19, 7.869, 7.662], [8.116, 0.668, 1.306], [8.239, 4.339, 9.16], [5.488, 2.532, 4.766]]}}, "run_times": ["a learned potential's quench at 7 K/ps in LAMMPS, 4 melts to a run, 4 runs (399 atoms): 4,614 to 4,731 s each on 4 vCPUs (AMD EPYC).", "a learned potential's quench of 6 small cells in LAMMPS (83 atoms): 305 s on 4 vCPUs (AMD EPYC).", "r²SCAN relaxation, 6 runs (80 to 83 atoms): 34 to 77 s each on 16 vCPUs (AMD EPYC, Intel Xeon).", "r²SCAN single point, 6 runs (80 to 83 atoms): 7 to 18 s each on 16 vCPUs (AMD EPYC, Intel Xeon).", "HSE06 single point, 6 runs (80 to 83 atoms): 14 to 30 s each on 16 vCPUs (AMD EPYC, Intel Xeon)."]}